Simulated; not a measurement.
{"formula": "PdSnP", "space_group": "P2_1/c", "property": "orbital make-up of the electronic states", "method": {"name": "r²SCAN, with Löwdin's projections of the states", "program": "our DFT code", "known_error": "In our tests on 61 crystals, our DFT code and VASP agreed within 0.05 eV on a centre and 1 point on a share nine times in ten, but another choice of orbitals often changes a share by 10 to 60% of itself, and typically moves a centre by 0.1 eV, or by 0.3 for an early metal's d and 0.7 for a metal's p."}, "notes": ["Our DFT code projects the states on free atoms' orbitals, made orthogonal by Löwdin's method, and our own script averages over energy, so counts and shares are approximate.", "A shell's centre is the mean energy of the middle 80% of its filled states, over all its element's atoms, and its marks are the means around their 10% and 90% points. Its count includes its share of the bonds, so a formally empty shell has one too.", "Energies are from the Fermi level, and states are counted down to −12 eV, or −17 for Sn 5s, Sn 5p and P 3p. A shell may have gaps between its marks, so its centre is a mean and needn't be a level. Weight in a distant band can pull a mark far out, and the centre too.", "Densities of states are of both spins, and are converged to about 5%, except beside narrow peaks and in dips. Those at the Fermi level are averaged over about 0.1 eV, so beside a steep edge they take in its tail.", "The rest of the states lies in shells that aren't named, such as most elements' outer s, or in no orbital, as between the atoms. Most metals' empty p shells aren't projected on, so their neighbours' counts and shares take in part of that weight.", "These states are calculated without spin–orbit coupling, which would split Sn 5p."], "values": {"filled_shells": {"Pd 4d": {"electrons_per_atom": 9.1, "centre_eV": -4.21, "lower_mark_eV": -6.1, "upper_mark_eV": -2.5}, "Sn 5s": {"electrons_per_atom": 1.5, "centre_eV": -7.08, "lower_mark_eV": -10.0, "upper_mark_eV": -2.7}, "Sn 5p": {"electrons_per_atom": 2.3, "centre_eV": -3.34, "lower_mark_eV": null, "upper_mark_eV": -0.8}, "P 3p": {"electrons_per_atom": 3.6, "centre_eV": -3.55, "lower_mark_eV": -6.7, "upper_mark_eV": -0.8}}, "states_at_the_fermi_level_per_eV_per_atom": 0.14, "mean_states_per_eV_per_atom_in_ranges_from_the_fermi_level": {"−1.5 to 0 eV": 0.42, "−0.3 to 0 eV": 0.15, "0 to 0.3 eV": 0.18, "0 to 1.5 eV": 0.34}, "shares_at_the_fermi_level_percent": {"P 3p": 42, "Sn 5p": 24, "Pd 4d": 21, "Sn 5s": 5, "the rest": 8}, "states_at_the_fermi_level_per_eV_per_atom_of_its_element": {"Pd 4d": 0.089, "Sn 5s": 0.021, "Sn 5p": 0.099, "P 3p": 0.18}}, "structure": {"cell": {"a": 6.715, "b": 6.345, "c": 6.396, "beta": 121.91}, "sites": [["Pd", "4e", 0.2086, 0.0178, 0.497], ["Sn", "4e", 0.3369, 0.6283, 0.6873], ["P", "4e", 0.1551, 0.1328, 0.8233]], "relaxed_in": "r²SCAN", "starting_structure": "a guess, made by putting other elements into a known structure and scaling its cell"}, "ground_state": {"method": "r²SCAN", "program": "our DFT code", "energy_above_hull_meV_per_atom": 78, "magnetic_order": "none"}, "notes_on_the_results": {"notes": ["Part of Sn 5p lies far down, among the s bands, which pull its lower mark down to −8.7 eV, so that isn't given as a value.", "Within 1.5 eV of the Fermi level the density of states, per eV and atom and averaged over about 0.1 eV, is highest (0.53) at the lower end of that range. Within 1.5 eV of the Fermi level it is lowest (0.12) at −0.10 eV."]}, "run_times": {"this_property": ["Our DFT code, r²SCAN single point with density of states (12 atoms, 6×6×6 k-mesh, 1,584-point k-mesh for the density of states): 51 s on 16 vCPUs (AMD EPYC)."]}}